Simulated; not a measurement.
{"formula": "Ta4VS8", "space_group": "P6_3/mmc", "property": "altermagnetism and spin splitting", "method": {"name": "r²SCAN", "program": "dft", "known_error": "Its classing of a given order agreed with a second analysis for all 137 antiferromagnets in our tests, so it is as sure as the calculated order and structure."}, "notes": ["The values leave out spin–orbit coupling.", "The remaining notes are on the crystal's structure and ground state.", "Without a U, r²SCAN can turn an insulating sulfide or selenide with moments into a metal, as r²SCAN did GaV₄S₈ in our tests, though most such metals had no gap in HSE06 either.", "r²SCAN can give a metal moments that are too large, or that the real one lacks, and can choose the wrong order."], "caution": "The crystal's structure or ground state is in some doubt; see the notes after the results.", "structure": {"cell": {"a": 6.645, "c": 12.285}, "sites": [["Ta", "2b", 0, 0, 0.25], ["Ta", "6h", 0.4951, 0.9902, 0.25], ["V", "2a", 0, 0, 0], ["S", "4f", "1/3", "2/3", 0.1209], ["S", "12k", 0.1668, 0.3336, 0.6231]], "relaxed_in": "r²SCAN", "starting_structure": "a guess, made by putting other elements into another crystal's structure, and relaxing or resizing it with learned potentials"}, "values": {"is_altermagnet": false, "largest_spin_moment_within_a_sphere_μB": 1.84}, "ground_state": {"method": "r²SCAN", "program": "dft", "energy_above_hull_meV_per_atom": 0, "magnetic_order": "antiferromagnetic", "kind_of_order_is_decided_in_this_method": false}, "notes_on_the_results": {"notes": ["In the calculated order, spins are opposed in half of the V–V pairs at 6.14 Å and in none at 6.64 Å. The real crystal's pattern can be another.", "It isn't an altermagnet, since a translation takes one spin's atoms to the other's, which makes the two spins' bands the same at every k-point. None of the orders that were searched is one.", "The remaining notes are on the crystal's structure and ground state.", "The magnetic order is undecided, since the lowest states are too close to rank with confidence."]}}